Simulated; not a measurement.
{"material": "R-3m BaTiF₆(10-10) on Pbcn BiVO₄(010)", "family": "junctions of semiconductors and insulators", "design": {"substrate": "BiVO4 Pbcn", "film": "BaTiF6", "fit": 1}, "method": "One abrupt interface between two stoichiometric slabs in vacuum, at 0 K, with the film strained to the substrate. Indices are on the axes of each space group's standard setting. Each crystal was relaxed beforehand in r²SCAN+rVV10 in VASP. The learned potential PET-MAD ranked its faces and endings, and with D3 chose the arrangement, and but for magnetic metals and some other magnets set the film's thinning and inner displacements and each slab's far face, which DFT holds as they are. r²SCAN+rVV10 in our DFT code (PAW, 480 eV, dipole correction) relaxed up to 6 Å on each side of the interface, and the same atoms of each slab alone, for up to three pairs of endings. The values are those of the pair with the highest work of separation less the cost of its two cuts, which is the potential's less what the bare slabs gain in DFT. Band edges are those of the unstrained bulk crystals in HSE06, plus any spin–orbit shift, lined up by the atoms' potentials in each slab's middle, and followed to the interface along any field there. The spin–orbit shifts of BiVO₄ are HSE06's own, on that build. They're how far the whole zone's edges move, against the mean potential, when the coupling is turned on. The spin–orbit shifts of BaTiF₆ are from r²SCAN in VASP.", "check_against_measurements": {"summary": "The valence offsets were compared with published measurements on 103 pairs, whatever face was measured, and the conduction offsets on 40, many of them derived from measured gaps. They were 0.91 and 0.93 eV off (root mean square). Half of the valence offsets were within 0.38 eV, but 19 missed by over 1 eV, and the worst by 3.9 eV. Sorted afterwards, those with a face that is said to be made neutral by a partly filled plane, or with a warning of a field, did no better than predicting no change, and those with a gap of over 6 eV were about 1.2 eV off. The work and the dipole are unchecked. About a fifth of the library was added after this comparison: most of its magnets, ordered alloys and semimetals, every crystal of over 24 atoms, and those with Pr, Nd or a noble gas.", "properties": {"valence offset": {"bar": "missed, with a mean error in a change of 0.92 eV, against a bar of 0.35 and 1.76 for predicting no change", "least_change_taken_as_resolved": "0.95 eV"}, "conduction offset": {"bar": "missed, with a mean error in a change of 0.70 eV, against a bar of 0.35 and 1.42 for predicting no change", "least_change_taken_as_resolved": "0.95 eV"}}}, "warnings": ["Nothing tests how far the two crystals would react in time, or whether this interface could be grown. Other faces, endings or oxygen contents can give very different values."], "caution": "Some of these results are doubtful; see the notes after them.", "substrate": {"formula": "BiVO4", "space_group": "Pbcn", "lattice_lengths_A": [5.014, 11.925, 5.257], "face": "(010)", "cells_in_the_ending": 1, "outer_planes_before_relaxing": "O₂, BiV at 1.0 Å, O₂ at 1.9 Å, O₂ at 2.7 Å", "on_the_relaxed_bare_face": "each element's outermost atom lies at a depth of 0.0 Å for O, 0.9 Å for V and 1.0 Å for Bi", "hse06_gap_eV": 3.38, "r2scan_rvv10_gap_without_spin_orbit_coupling_eV": 2.7, "spin_orbit_coupling_included": true, "bare_ionisation_energy_eV": 8.11, "bare_electron_affinity_eV": 4.72}, "film": {"formula": "BaTiF6", "space_group": "R-3m", "lattice_lengths_A": [7.346, 7.346, 7.177], "face": "(10-10)", "cells_in_the_ending": 1, "outer_planes_before_relaxing": "F, F₂ at 0.7 Å, BaTi at 1.5 Å, F₃ at 2.2 Å (the cut goes through a plane of F₃, and leaves it partly filled, with F)", "on_the_relaxed_bare_face": "each element's outermost atom lies at a depth of 0.0 Å for F, 1.3 Å for Ti and 1.6 Å for Ba", "note": "The lattice lengths are the unstrained crystal's, and the bare levels the strained film's.", "hse06_gap_eV": 6.64, "r2scan_rvv10_gap_without_spin_orbit_coupling_eV": 4.98, "spin_orbit_coupling_included": true, "bare_ionisation_energy_eV": 10.56, "bare_electron_affinity_eV": 3.92}, "fit": "1 cell of BaTiF₆(10-10) on 2 of BiVO₄(010), with [0001] along [10-1], in 52.7 Å² and 168 atoms; the film is strained by +2.7% and −2.6% in the plane and +0.5% along its normal", "values": {"valence_offset_eV": -2.7, "conduction_offset_eV": 0.56, "work_of_separation_J_per_m2": 0.47, "shortest_distance_across_A": 2.55, "interface_dipole_eV": -0.25, "alignment": "straddling (type I), with the lower conduction edge in BiVO₄ and the higher valence edge in BiVO₄"}, "standard_errors": {}, "definitions": {"valence_offset_eV": "The film's valence edge less the substrate's.", "conduction_offset_eV": "The film's conduction edge less the substrate's.", "work_of_separation_J_per_m2": "The energy to part the interface into two relaxed slabs, with the film still strained.", "shortest_distance_across_A": "The shortest distance between an atom of the substrate and one of the film.", "interface_dipole_eV": "How far joining raises the film's levels against the substrate's, from where a common vacuum level puts them."}, "search": ["the learned potential PET-MAD, with D3's dispersion, relaxed 32 placings, and has a work of separation of 0.46 J/m² for this one", "BiVO₄ ends, before relaxing and in one cell of its face, in O₂, BiV at 1.0 Å, O₂ at 1.9 Å, O₂ at 2.7 Å", "BaTiF₆ ends, before relaxing and in one cell of its face, in F, F₂ at 0.7 Å, BaTi at 1.5 Å, F₃ at 2.2 Å (the cut goes through a plane of F₃, and leaves it partly filled, with F)"], "other_endings": [], "bonding": "shortest distance across 2.55 Å (F–Bi, the film's atom first); contacts within 1.17 times their covalent radii and 0.7 Å of both atoms' shortest: Ba–O 3.8 per nm² at 2.83–3.02 Å", "structure": {"cell_A": [[5.014, 5.257, 0.0], [-5.014, 5.257, 0.0], [0.0, 0.0, 57.6]], "symbols": "O O Bi V O O O O V Bi O O O O Bi V O O O O V Bi O O O O Bi V O O O O V Bi O O O O Bi V O O O O V Bi O O O O Bi V O O O O V Bi O O O O Bi V O O O O V Bi O O O O Bi V O O O O V Bi O O O O Bi V O O O O V Bi O O F F F Ba Ti F F F F F F Ba Ti F F F F F F Ba Ti F F F F F F Ba Ti F F F F F F Ba Ti F F F F F F Ba Ti F F F F F F Ba Ti F F F F F F Ba Ti F F F F F F Ba Ti F F F", "substrate_atoms": 96, "positions_from_the_learned_potential_A": [[-1.75, 5.45, 7.05], [1.74, 2.43, 7.06], [0.0, 3.94, 8.03], [-2.51, 6.57, 8.01], [-1.23, 7.46, 8.92], [-3.78, 5.67, 8.92], [1.2, 3.08, 9.77], [3.82, 4.8, 9.77], [2.51, 3.94, 10.61], [-0.0, 1.32, 10.72], [1.79, 5.05, 11.64], [-1.79, 8.1, 11.64], [0.74, 2.41, 13.0], [-0.74, 5.47, 13.0], [2.51, 3.94, 13.89], [-0.0, 1.31, 14.04], [-3.74, 5.69, 14.9], [-1.28, 7.45, 14.9], [3.74, 4.82, 15.71], [1.28, 3.07, 15.71], [-0.0, 3.94, 16.57], [-2.51, 6.57, 16.72], [-0.74, 8.1, 17.61], [0.74, 5.04, 17.61], [-1.77, 5.47, 18.96], [1.77, 2.41, 18.96], [-0.0, 3.94, 19.85], [-2.51, 6.57, 20.01], [-1.23, 7.45, 20.86], [-3.79, 5.69, 20.86], [1.23, 3.07, 21.67], [3.79, 4.82, 21.67], [2.51, 3.94, 22.53], [-0.0, 1.31, 22.68], [1.77, 5.04, 23.58], [-1.77, 8.1, 23.58], [0.72, 2.41, 24.97], [-0.71, 5.46, 24.89], [2.5, 3.96, 25.86], [-0.0, 1.3, 25.99], [-3.71, 5.71, 26.84], [-1.3, 7.43, 26.76], [3.74, 4.84, 27.7], [1.3, 3.07, 27.74], [-0.08, 3.86, 28.6], [-2.42, 6.64, 28.56], [-0.59, 8.07, 29.42], [0.51, 5.06, 29.53], [3.27, 5.45, 7.05], [1.74, 7.69, 7.06], [0.0, 9.2, 8.03], [2.51, 6.57, 8.01], [-1.23, 2.21, 8.92], [1.23, 5.67, 8.92], [1.2, 8.34, 9.77], [-1.2, 4.8, 9.77], [-2.51, 3.94, 10.61], [-0.0, 6.57, 10.72], [-3.22, 5.05, 11.64], [-1.79, 2.84, 11.64], [0.74, 7.67, 13.0], [4.28, 5.47, 13.0], [-2.51, 3.94, 13.89], [-0.0, 6.57, 14.04], [1.28, 5.69, 14.9], [-1.28, 2.19, 14.9], [-1.28, 4.82, 15.71], [1.28, 8.32, 15.71], [-0.0, 9.2, 16.57], [2.51, 6.57, 16.72], [-0.74, 2.84, 17.61], [-4.28, 5.04, 17.61], [3.24, 5.47, 18.96], [1.77, 7.67, 18.96], [-0.0, 9.2, 19.85], [2.51, 6.57, 20.01], [-1.23, 2.19, 20.86], [1.23, 5.69, 20.86], [1.23, 8.32, 21.67], [-1.23, 4.82, 21.67], [-2.51, 3.94, 22.53], [-0.0, 6.57, 22.68], [-3.24, 5.04, 23.58], [-1.77, 2.84, 23.58], [0.72, 7.67, 24.89], [4.28, 5.45, 24.95], [-2.49, 3.94, 25.87], [0.0, 6.57, 25.92], [1.3, 5.73, 26.78], [-1.29, 2.15, 26.85], [-1.27, 4.76, 27.61], [1.33, 8.38, 27.64], [0.09, 9.29, 28.55], [2.47, 6.56, 28.6], [-0.87, 2.7, 29.58], [-4.21, 5.16, 29.58], [1.88, 3.05, 50.55], [-0.73, 2.18, 49.87], [-3.99, 5.68, 49.92], [3.51, 4.76, 48.95], [0.97, 2.12, 49.23], [-2.34, 3.9, 48.35], [-2.3, 7.2, 48.42], [0.85, 3.87, 48.39], [0.16, 8.34, 47.86], [1.95, 6.55, 47.85], [0.25, 1.34, 47.63], [-0.7, 5.6, 46.96], [1.84, 8.25, 47.02], [3.48, 4.68, 46.29], [-1.53, 2.84, 46.17], [-3.38, 4.64, 46.16], [1.0, 3.98, 45.58], [-2.23, 7.41, 45.57], [1.0, 7.36, 45.58], [0.17, 1.25, 44.87], [2.68, 3.86, 44.8], [-0.69, 5.53, 44.17], [-0.64, 8.95, 44.05], [2.62, 5.58, 44.05], [-3.19, 4.9, 43.44], [-1.45, 3.01, 43.44], [1.86, 3.06, 43.32], [1.0, 7.36, 42.68], [-1.5, 4.73, 42.68], [0.15, 1.15, 42.04], [0.19, 4.57, 41.92], [-1.56, 6.46, 41.92], [2.66, 5.78, 41.31], [-0.61, 9.14, 41.3], [-2.31, 3.94, 41.19], [1.84, 2.98, 40.55], [4.35, 5.61, 40.55], [0.98, 7.28, 39.91], [-3.99, 5.45, 39.79], [-0.72, 2.08, 39.79], [-1.52, 6.65, 39.18], [0.22, 4.76, 39.17], [3.54, 4.81, 39.06], [-2.34, 3.86, 38.42], [0.17, 6.49, 38.42], [1.82, 2.9, 37.77], [1.86, 6.32, 37.66], [0.12, 8.21, 37.66], [-0.68, 2.27, 37.04], [-3.95, 5.64, 37.04], [-0.64, 5.69, 36.93], [3.5, 4.74, 36.29], [1.01, 2.09, 36.3], [-2.39, 3.94, 35.5], [-2.29, 7.25, 35.56], [0.91, 3.79, 35.49], [0.11, 8.55, 34.69], [1.91, 6.71, 35.09], [0.24, 1.25, 34.8], [-0.61, 5.62, 34.19], [1.84, 8.27, 34.05], [3.01, 4.87, 33.54], [-1.44, 2.85, 33.35], [-3.16, 4.68, 33.14], [0.86, 4.06, 32.46], [-2.31, 7.42, 32.88], [1.18, 7.19, 32.73], [0.14, 1.2, 32.05], [2.68, 3.84, 32.03], [-0.53, 9.03, 31.87], [2.85, 5.37, 30.91], [1.97, 2.76, 30.58]], "relaxed_positions_A": [[-1.75, 5.45, 7.05], [1.74, 2.43, 7.06], [0.0, 3.94, 8.03], [-2.51, 6.57, 8.01], [-1.23, 7.46, 8.92], [-3.78, 5.67, 8.92], [1.2, 3.08, 9.77], [3.82, 4.8, 9.77], [2.51, 3.94, 10.61], [-0.0, 1.32, 10.72], [1.79, 5.05, 11.64], [-1.79, 8.1, 11.64], [0.74, 2.41, 13.0], [-0.74, 5.47, 13.0], [2.51, 3.94, 13.89], [0.0, 1.31, 14.04], [-3.74, 5.69, 14.9], [-1.28, 7.45, 14.9], [3.74, 4.82, 15.71], [1.28, 3.07, 15.71], [0.0, 3.94, 16.57], [-2.51, 6.57, 16.72], [-0.74, 8.1, 17.61], [0.74, 5.04, 17.61], [-1.77, 5.47, 18.96], [1.77, 2.41, 18.96], [0.0, 3.94, 19.85], [-2.51, 6.57, 20.01], [-1.23, 7.45, 20.86], [-3.79, 5.69, 20.86], [1.23, 3.07, 21.67], [3.79, 4.82, 21.67], [2.51, 3.94, 22.53], [0.0, 1.31, 22.68], [1.77, 5.04, 23.58], [-1.77, 8.1, 23.58], [0.71, 2.42, 24.98], [-0.71, 5.46, 24.9], [2.5, 3.96, 25.85], [-0.01, 1.3, 26.01], [-3.71, 5.72, 26.85], [-1.31, 7.43, 26.76], [3.73, 4.85, 27.71], [1.3, 3.07, 27.74], [-0.08, 3.86, 28.61], [-2.42, 6.64, 28.55], [-0.6, 8.07, 29.44], [0.51, 5.06, 29.55], [3.27, 5.45, 7.05], [1.74, 7.69, 7.06], [0.0, 9.2, 8.03], [2.51, 6.57, 8.01], [-1.23, 2.21, 8.92], [1.23, 5.67, 8.92], [1.2, 8.34, 9.77], [-1.2, 4.8, 9.77], [-2.51, 3.94, 10.61], [-0.0, 6.57, 10.72], [-3.22, 5.05, 11.64], [-1.79, 2.84, 11.64], [0.74, 7.67, 13.0], [4.28, 5.47, 13.0], [-2.51, 3.94, 13.89], [0.0, 6.57, 14.04], [1.28, 5.69, 14.9], [-1.28, 2.19, 14.9], [-1.28, 4.82, 15.71], [1.28, 8.32, 15.71], [0.0, 9.2, 16.57], [2.51, 6.57, 16.72], [-0.74, 2.84, 17.61], [-4.28, 5.04, 17.61], [3.24, 5.47, 18.96], [1.77, 7.67, 18.96], [0.0, 9.2, 19.85], [2.51, 6.57, 20.01], [-1.23, 2.19, 20.86], [1.23, 5.69, 20.86], [1.23, 8.32, 21.67], [-1.23, 4.82, 21.67], [-2.51, 3.94, 22.53], [0.0, 6.57, 22.68], [-3.24, 5.04, 23.58], [-1.77, 2.84, 23.58], [0.72, 7.67, 24.9], [4.29, 5.45, 24.96], [-2.49, 3.94, 25.87], [0.0, 6.57, 25.93], [1.31, 5.73, 26.78], [-1.31, 2.15, 26.86], [-1.26, 4.75, 27.62], [1.32, 8.39, 27.64], [0.07, 9.29, 28.57], [2.45, 6.57, 28.59], [-0.86, 2.69, 29.59], [-4.22, 5.17, 29.6], [1.88, 3.05, 50.53], [-0.73, 2.18, 49.85], [-4.0, 5.68, 49.9], [3.51, 4.76, 48.93], [0.97, 2.13, 49.21], [-2.34, 3.9, 48.33], [-2.31, 7.2, 48.4], [0.85, 3.88, 48.37], [0.16, 8.34, 47.84], [1.95, 6.55, 47.83], [0.25, 1.35, 47.61], [-0.71, 5.61, 46.94], [1.84, 8.26, 46.99], [3.48, 4.68, 46.27], [-1.53, 2.84, 46.15], [-3.38, 4.65, 46.14], [1.0, 3.99, 45.55], [-2.23, 7.41, 45.55], [1.0, 7.36, 45.55], [0.17, 1.26, 44.85], [2.68, 3.86, 44.77], [-0.69, 5.53, 44.15], [-0.65, 8.96, 44.03], [2.62, 5.59, 44.03], [-3.19, 4.9, 43.42], [-1.45, 3.01, 43.41], [1.86, 3.07, 43.3], [1.0, 7.36, 42.66], [-1.5, 4.74, 42.66], [0.14, 1.15, 42.02], [0.19, 4.57, 41.9], [-1.56, 6.46, 41.9], [2.66, 5.78, 41.29], [-0.61, 9.14, 41.28], [-2.32, 3.94, 41.17], [1.84, 2.98, 40.53], [4.35, 5.61, 40.53], [0.98, 7.29, 39.88], [-3.99, 5.45, 39.77], [-0.72, 2.08, 39.77], [-1.52, 6.66, 39.15], [0.22, 4.76, 39.15], [3.53, 4.82, 39.04], [-2.34, 3.86, 38.4], [0.17, 6.49, 38.4], [1.82, 2.91, 37.75], [1.86, 6.33, 37.64], [0.11, 8.21, 37.64], [-0.69, 2.28, 37.02], [-3.96, 5.64, 37.02], [-0.64, 5.69, 36.91], [3.5, 4.75, 36.25], [1.01, 2.1, 36.27], [-2.39, 3.94, 35.51], [-2.29, 7.25, 35.55], [0.9, 3.8, 35.48], [0.11, 8.54, 34.68], [1.91, 6.71, 35.09], [0.24, 1.26, 34.78], [-0.61, 5.62, 34.16], [1.84, 8.27, 34.05], [3.01, 4.87, 33.56], [-1.44, 2.86, 33.35], [-3.17, 4.69, 33.15], [0.87, 4.04, 32.5], [-2.3, 7.41, 32.89], [1.19, 7.19, 32.72], [0.14, 1.22, 32.02], [2.7, 3.83, 32.04], [-0.51, 9.03, 31.92], [2.86, 5.36, 30.93], [1.98, 2.78, 30.6]], "largest_force_eV_per_A": 0.073}, "notes_on_the_results": {"warnings": ["BaTiF₆'s bare levels, and so the dipole, are those of its partly filled plane, and may be far from a real surface's. So may the line-up, where the crystals hardly bond.", "The comparison with measurements had no search of the whole zone, and took every spin–orbit shift from r²SCAN, so it doesn't test how the edges of BiVO₄ are found here."]}, "run_times": ["structure search with the learned potential PET-MAD and D3 (168 atoms): 425 s on 16 vCPUs (AMD EPYC).", "r²SCAN+rVV10 potentials and edges of a bulk crystal in our DFT code, 2 runs (8 to 24 atoms): 5 to 9 s each on 16 vCPUs (AMD EPYC).", "HSE06 band edges of a bulk crystal in our DFT code (24 atoms): 12 s on 60 vCPUs (AMD EPYC).", "HSE06 band edges of a bulk crystal in our DFT code (8 atoms): 7 s on 16 vCPUs (AMD EPYC).", "r²SCAN+rVV10 relaxation of a slab in our DFT code, 3 runs (72 to 168 atoms): 34 to 216 s each on 16 vCPUs (AMD EPYC).", "r²SCAN+rVV10 single point of a slab in our DFT code, 3 runs (72 to 168 atoms): 43 to 283 s each on 16 vCPUs (AMD EPYC).", "HSE06 band edges of BiVO₄, at listed points and over the zone, in our DFT code (24 atoms): 27 s on 16 vCPUs (AMD EPYC).", "HSE06 band edges of BiVO₄ over the zone, without and with spin–orbit coupling, each started from r²SCAN, in our DFT code (24 atoms): 334 s on 16 vCPUs (Intel Xeon).", "HSE06 band edges of BaTiF₆, at listed points and over the zone, in our DFT code (8 atoms): 14 s on 16 vCPUs (AMD EPYC)."]}